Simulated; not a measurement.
{"material": "R3m MoS₂(0001) on Pnna BiNbO₄(010)", "family": "junctions of semiconductors and insulators", "design": {"substrate": "BiNbO4", "film": "MoS2 R3m", "fit": 1}, "method": "One abrupt interface between two stoichiometric slabs in vacuum, at 0 K, with the film strained to the substrate. Indices are on the axes of each space group's standard setting. Each crystal was relaxed beforehand in r²SCAN+rVV10 in VASP. The learned potential PET-MAD ranked its faces and endings, and with D3 chose the arrangement, and but for magnetic metals and some other magnets set the film's thinning and inner displacements and each slab's far face, which DFT holds as they are. r²SCAN+rVV10 in our DFT code (PAW, 480 eV, dipole correction) relaxed up to 6 Å on each side of the interface, and the same atoms of each slab alone, for up to three pairs of endings. The values are those of the pair with the highest work of separation less the cost of its two cuts, which is the potential's less what the bare slabs gain in DFT. Band edges are those of the unstrained bulk crystals in HSE06, plus any spin–orbit shift from r²SCAN in VASP, lined up by the atoms' potentials in each slab's middle, and followed to the interface along any field there.", "check_against_measurements": {"summary": "The valence offsets were compared with published measurements on 103 pairs, whatever face was measured, and the conduction offsets on 40, many of them derived from measured gaps. They were 0.91 and 0.93 eV off (root mean square). Half of the valence offsets were within 0.38 eV, but 19 missed by over 1 eV, and the worst by 3.9 eV. Sorted afterwards, those with a face that is said to be made neutral by a partly filled plane, or with a warning of a field, did no better than predicting no change, and those with a gap of over 6 eV were about 1.2 eV off. The work and the dipole are unchecked. About a fifth of the library was added after this comparison: most of its magnets, ordered alloys and semimetals, every crystal of over 24 atoms, and those with Pr, Nd or a noble gas.", "properties": {"valence offset": {"bar": "missed, with a mean error in a change of 0.92 eV, against a bar of 0.35 and 1.76 for predicting no change", "least_change_taken_as_resolved": "0.95 eV"}, "conduction offset": {"bar": "missed, with a mean error in a change of 0.70 eV, against a bar of 0.35 and 1.42 for predicting no change", "least_change_taken_as_resolved": "0.95 eV"}}}, "warnings": ["Nothing tests how far the two crystals would react in time, or whether this interface could be grown. Other faces, endings or oxygen contents can give very different values."], "caution": "Some of these results are doubtful; see the notes after them.", "substrate": {"formula": "BiNbO4", "space_group": "Pnna", "lattice_lengths_A": [5.681, 11.672, 4.98], "face": "(010)", "cells_in_the_ending": 1, "outer_planes_before_relaxing": "Bi, O₂ at 1.2 Å, O₂ at 2.2 Å, Nb₂ at 2.9 Å (the cut goes through a plane of Bi₂, and leaves it partly filled, with Bi)", "on_the_relaxed_bare_face": "each element's outermost atom lies at a depth of 0.0 Å for Bi, 0.5 Å for O and 2.1 Å for Nb", "hse06_gap_eV": 4.14, "r2scan_rvv10_gap_without_spin_orbit_coupling_eV": 3.42, "spin_orbit_coupling_included": true, "bare_ionisation_energy_eV": 5.98, "bare_electron_affinity_eV": 1.84}, "film": {"formula": "MoS2", "space_group": "R3m", "lattice_lengths_A": [3.178, 3.178, 18.608], "face": "(0001)", "cells_in_the_ending": 1, "outer_planes_before_relaxing": "S, Mo at 1.6 Å", "on_the_relaxed_bare_face": "each element's outermost atom lies at a depth of 0.0 Å for S and 1.5 Å for Mo", "note": "The lattice lengths are the unstrained crystal's, and the bare levels the strained film's.", "hse06_gap_eV": 1.41, "r2scan_rvv10_gap_without_spin_orbit_coupling_eV": 1.02, "spin_orbit_coupling_included": true, "bare_ionisation_energy_eV": 5.92, "bare_electron_affinity_eV": 4.51}, "fit": "6 cells of MoS₂(0001) on 2 of BiNbO₄(010), with [10-10] along [100], in 56.6 Å² and 168 atoms; the film is strained by +4.5% and +3.2% in the plane and −1.7% along its normal", "values": {"valence_offset_eV": 0.15, "conduction_offset_eV": -2.58, "work_of_separation_J_per_m2": 0.25, "shortest_distance_across_A": 3.4, "interface_dipole_eV": 0.09, "alignment": "straddling (type I), with the lower conduction edge in MoS₂ and the higher valence edge in MoS₂"}, "standard_errors": {}, "definitions": {"valence_offset_eV": "The film's valence edge less the substrate's.", "conduction_offset_eV": "The film's conduction edge less the substrate's.", "work_of_separation_J_per_m2": "The energy to part the interface into two relaxed slabs, with the film still strained.", "shortest_distance_across_A": "The shortest distance between an atom of the substrate and one of the film.", "interface_dipole_eV": "How far joining raises the film's levels against the substrate's, from where a common vacuum level puts them."}, "search": ["the learned potential PET-MAD, with D3's dispersion, relaxed 32 placings, and has a work of separation of 0.32 J/m² for this one", "BiNbO₄ ends, before relaxing and in one cell of its face, in Bi, O₂ at 1.2 Å, O₂ at 2.2 Å, Nb₂ at 2.9 Å (the cut goes through a plane of Bi₂, and leaves it partly filled, with Bi)", "MoS₂ ends, before relaxing and in one cell of its face, in S, Mo at 1.6 Å"], "other_endings": [], "bonding": "shortest distance across 3.40 Å (S–Bi, the film's atom first); contacts within 1.17 times their covalent radii and 0.7 Å of both atoms' shortest: none", "structure": {"cell_A": [[0.0, 5.681, 0.0], [-9.96, 0.0, 0.0], [0.0, 0.0, 60.48]], "symbols": "Bi O O O O Nb Nb O O O O Bi Bi O O O O Nb Nb O O O O Bi Bi O O O O Nb Nb O O O O Bi Bi O O O O Nb Nb O O O O Bi Bi O O O O Nb Nb O O O O Bi Bi O O O O Nb Nb O O O O Bi Bi O O O O Nb Nb O O O O Bi Bi O O O O Nb Nb O O O O Bi S Mo S S Mo S S Mo S S Mo S S Mo S S Mo S S Mo S S Mo S S Mo S S Mo S S Mo S S Mo S S Mo S S Mo S S Mo S S Mo S S Mo S S Mo S S Mo S S Mo S S Mo S S Mo S S Mo S S Mo S", "substrate_atoms": 96, "positions_from_the_learned_potential_A": [[-1.4, 4.16, 7.0], [-4.69, 5.04, 7.72], [-0.61, 2.34, 7.57], [-2.52, 0.7, 8.78], [-2.39, 3.71, 8.79], [-1.27, 1.89, 9.34], [-3.86, 4.85, 9.46], [-5.0, 0.7, 10.13], [-9.89, 3.49, 10.1], [-2.94, 5.19, 11.21], [-2.09, 2.36, 11.11], [-1.37, 4.26, 12.31], [-3.61, 1.42, 12.31], [-2.07, 0.47, 13.46], [-2.91, 3.31, 13.46], [-0.02, 4.88, 14.56], [-4.96, 2.04, 14.56], [-3.73, 3.7, 15.23], [-1.24, 0.86, 15.23], [-2.47, 4.88, 15.9], [-2.51, 2.04, 15.9], [-0.42, 0.47, 16.99], [-4.56, 3.31, 16.99], [-1.12, 4.26, 18.14], [-3.86, 1.42, 18.14], [-4.56, 5.21, 19.3], [-0.42, 2.37, 19.3], [-2.51, 0.8, 20.39], [-2.47, 3.64, 20.39], [-1.24, 1.98, 21.06], [-3.73, 4.82, 21.06], [-4.96, 0.8, 21.73], [-0.02, 3.64, 21.73], [-2.91, 5.21, 22.83], [-2.07, 2.37, 22.83], [-1.37, 4.26, 23.98], [-3.61, 1.42, 23.98], [-2.04, 0.47, 25.08], [-2.91, 3.34, 25.17], [-0.2, 4.7, 26.25], [-4.86, 1.93, 26.19], [-3.74, 3.67, 27.0], [-1.09, 0.73, 26.84], [-2.72, 5.11, 27.61], [-2.42, 2.02, 27.45], [-0.35, 0.48, 28.59], [-4.34, 3.09, 28.69], [-3.47, 1.17, 29.16], [-6.38, 4.16, 7.0], [-9.67, 5.04, 7.72], [-5.59, 2.34, 7.57], [-7.5, 0.7, 8.78], [-7.37, 3.71, 8.79], [-6.25, 1.89, 9.34], [-8.84, 4.85, 9.46], [-0.02, 0.7, 10.13], [-4.91, 3.49, 10.1], [-7.92, 5.19, 11.21], [-7.07, 2.36, 11.11], [-6.35, 4.26, 12.31], [-8.59, 1.42, 12.31], [-7.05, 0.47, 13.46], [-7.89, 3.31, 13.46], [-5.0, 4.88, 14.56], [-9.93, 2.04, 14.56], [-8.71, 3.7, 15.23], [-6.22, 0.86, 15.23], [-7.44, 4.88, 15.9], [-7.49, 2.04, 15.9], [-5.4, 0.47, 16.99], [-9.54, 3.31, 16.99], [-6.1, 4.26, 18.14], [-8.84, 1.42, 18.14], [-9.54, 5.21, 19.3], [-5.4, 2.37, 19.3], [-7.49, 0.8, 20.39], [-7.44, 3.64, 20.39], [-6.22, 1.98, 21.06], [-8.71, 4.82, 21.06], [-9.93, 0.8, 21.73], [-5.0, 3.64, 21.73], [-7.89, 5.21, 22.83], [-7.05, 2.37, 22.83], [-6.35, 4.26, 23.98], [-8.59, 1.42, 23.98], [-7.02, 0.47, 25.08], [-7.88, 3.34, 25.17], [-5.18, 4.69, 26.26], [-9.84, 1.94, 26.18], [-8.71, 3.68, 27.0], [-6.08, 0.72, 26.84], [-7.7, 5.11, 27.61], [-7.4, 2.03, 27.45], [-5.35, 0.47, 28.59], [-9.33, 3.11, 28.68], [-8.45, 1.21, 29.17], [-5.94, 2.37, 53.48], [-5.94, 4.27, 51.96], [-5.93, 2.37, 50.44], [-4.28, 1.42, 47.42], [-4.28, 3.32, 45.9], [-4.28, 1.42, 44.38], [-4.28, 3.32, 41.33], [-5.94, 2.37, 39.8], [-4.28, 3.32, 38.28], [-5.94, 2.36, 35.27], [-5.94, 4.25, 33.74], [-5.94, 2.36, 32.22], [-9.26, 2.37, 53.48], [-9.26, 4.27, 51.96], [-9.25, 2.37, 50.44], [-7.6, 1.42, 47.42], [-7.59, 3.32, 45.9], [-7.6, 1.42, 44.38], [-7.6, 3.32, 41.33], [-9.25, 2.37, 39.8], [-7.6, 3.32, 38.28], [-9.26, 2.36, 35.27], [-9.26, 4.26, 33.75], [-9.27, 2.36, 32.24], [-7.6, 5.21, 53.48], [-7.6, 1.42, 51.96], [-7.59, 5.21, 50.44], [-5.94, 4.26, 47.42], [-5.94, 0.48, 45.9], [-5.94, 4.26, 44.38], [-5.94, 0.48, 41.33], [-7.59, 5.21, 39.8], [-5.94, 0.48, 38.28], [-7.6, 5.2, 35.27], [-7.6, 1.41, 33.74], [-7.6, 5.19, 32.23], [-2.62, 2.37, 53.48], [-2.62, 4.27, 51.96], [-2.62, 2.37, 50.44], [-0.96, 1.42, 47.42], [-0.96, 3.32, 45.9], [-0.96, 1.42, 44.38], [-0.96, 3.32, 41.33], [-2.62, 2.37, 39.8], [-0.96, 3.32, 38.28], [-2.62, 2.37, 35.27], [-2.62, 4.27, 33.75], [-2.62, 2.37, 32.25], [-0.96, 5.21, 53.48], [-0.96, 1.42, 51.96], [-0.96, 5.21, 50.44], [-9.26, 4.26, 47.42], [-9.25, 0.48, 45.9], [-9.26, 4.26, 44.38], [-9.26, 0.48, 41.33], [-0.96, 5.21, 39.8], [-9.26, 0.48, 38.28], [-0.96, 5.21, 35.27], [-0.96, 1.41, 33.75], [-0.96, 5.21, 32.22], [-4.28, 5.21, 53.48], [-4.28, 1.42, 51.96], [-4.28, 5.21, 50.44], [-2.62, 4.26, 47.42], [-2.62, 0.48, 45.9], [-2.62, 4.26, 44.38], [-2.62, 0.48, 41.33], [-4.28, 5.21, 39.8], [-2.62, 0.48, 38.28], [-4.29, 5.2, 35.27], [-4.29, 1.42, 33.75], [-4.28, 5.2, 32.23]], "relaxed_positions_A": [[-1.4, 4.16, 7.0], [-4.69, 5.04, 7.72], [-0.61, 2.34, 7.57], [-2.52, 0.7, 8.78], [-2.39, 3.71, 8.79], [-1.27, 1.89, 9.34], [-3.86, 4.85, 9.46], [-5.0, 0.7, 10.13], [-9.89, 3.49, 10.1], [-2.94, 5.19, 11.21], [-2.09, 2.36, 11.11], [-1.37, 4.26, 12.31], [-3.61, 1.42, 12.31], [-2.07, 0.47, 13.46], [-2.91, 3.31, 13.46], [-0.02, 4.88, 14.56], [-4.96, 2.04, 14.56], [-3.73, 3.7, 15.23], [-1.24, 0.86, 15.23], [-2.47, 4.88, 15.9], [-2.51, 2.04, 15.9], [-0.42, 0.47, 16.99], [-4.56, 3.31, 16.99], [-1.12, 4.26, 18.14], [-3.86, 1.42, 18.14], [-4.56, 5.21, 19.3], [-0.42, 2.37, 19.3], [-2.51, 0.8, 20.39], [-2.47, 3.64, 20.39], [-1.24, 1.98, 21.06], [-3.73, 4.82, 21.06], [-4.96, 0.8, 21.73], [-0.02, 3.64, 21.73], [-2.91, 5.21, 22.83], [-2.07, 2.37, 22.83], [-1.37, 4.26, 23.98], [-3.61, 1.42, 23.98], [-2.04, 0.48, 25.09], [-2.9, 3.34, 25.2], [-0.21, 4.69, 26.27], [-4.86, 1.93, 26.24], [-3.73, 3.65, 27.02], [-1.09, 0.71, 26.84], [-2.74, 5.13, 27.63], [-2.42, 2.03, 27.48], [-0.37, 0.47, 28.62], [-4.32, 3.09, 28.72], [-3.48, 1.14, 29.14], [-6.38, 4.16, 7.0], [-9.67, 5.04, 7.72], [-5.59, 2.34, 7.57], [-7.5, 0.7, 8.78], [-7.37, 3.71, 8.79], [-6.25, 1.89, 9.34], [-8.84, 4.85, 9.46], [-0.02, 0.7, 10.13], [-4.91, 3.49, 10.1], [-7.92, 5.19, 11.21], [-7.07, 2.36, 11.11], [-6.35, 4.26, 12.31], [-8.59, 1.42, 12.31], [-7.05, 0.47, 13.46], [-7.89, 3.31, 13.46], [-5.0, 4.88, 14.56], [-9.93, 2.04, 14.56], [-8.71, 3.7, 15.23], [-6.22, 0.86, 15.23], [-7.44, 4.88, 15.9], [-7.49, 2.04, 15.9], [-5.4, 0.47, 16.99], [-9.54, 3.31, 16.99], [-6.1, 4.26, 18.14], [-8.84, 1.42, 18.14], [-9.54, 5.21, 19.3], [-5.4, 2.37, 19.3], [-7.49, 0.8, 20.39], [-7.44, 3.64, 20.39], [-6.22, 1.98, 21.06], [-8.71, 4.82, 21.06], [-9.93, 0.8, 21.73], [-5.0, 3.64, 21.73], [-7.89, 5.21, 22.83], [-7.05, 2.37, 22.83], [-6.35, 4.26, 23.98], [-8.59, 1.42, 23.98], [-7.02, 0.48, 25.09], [-7.88, 3.34, 25.19], [-5.19, 4.68, 26.28], [-9.84, 1.94, 26.23], [-8.71, 3.66, 27.01], [-6.08, 0.71, 26.84], [-7.72, 5.14, 27.63], [-7.39, 2.04, 27.47], [-5.37, 0.46, 28.62], [-9.3, 3.1, 28.71], [-8.45, 1.17, 29.15], [-5.94, 2.34, 53.47], [-5.94, 4.24, 51.95], [-5.94, 2.35, 50.43], [-4.28, 1.4, 47.41], [-4.28, 3.3, 45.89], [-4.28, 1.4, 44.37], [-4.28, 3.29, 41.31], [-5.94, 2.35, 39.79], [-4.28, 3.29, 38.27], [-5.94, 2.36, 35.24], [-5.94, 4.26, 33.72], [-5.94, 2.36, 32.19], [-9.26, 2.34, 53.47], [-9.26, 4.24, 51.95], [-9.26, 2.35, 50.43], [-7.6, 1.4, 47.41], [-7.6, 3.3, 45.89], [-7.6, 1.4, 44.37], [-7.6, 3.29, 41.31], [-9.26, 2.35, 39.79], [-7.6, 3.29, 38.27], [-9.26, 2.36, 35.24], [-9.27, 4.27, 33.73], [-9.27, 2.37, 32.22], [-7.6, 5.18, 53.47], [-7.6, 1.4, 51.95], [-7.6, 5.19, 50.43], [-5.94, 4.24, 47.41], [-5.94, 0.46, 45.89], [-5.94, 4.24, 44.37], [-5.94, 0.45, 41.31], [-7.6, 5.19, 39.79], [-5.94, 0.45, 38.27], [-7.6, 5.2, 35.24], [-7.6, 1.42, 33.72], [-7.6, 5.19, 32.21], [-2.62, 2.34, 53.47], [-2.62, 4.24, 51.95], [-2.62, 2.35, 50.43], [-0.96, 1.4, 47.41], [-0.96, 3.3, 45.89], [-0.96, 1.4, 44.37], [-0.96, 3.29, 41.31], [-2.62, 2.35, 39.79], [-0.96, 3.29, 38.27], [-2.63, 2.37, 35.24], [-2.62, 4.27, 33.73], [-2.61, 2.38, 32.22], [-0.96, 5.18, 53.47], [-0.96, 1.4, 51.95], [-0.96, 5.19, 50.43], [-9.26, 4.24, 47.41], [-9.26, 0.46, 45.89], [-9.26, 4.24, 44.37], [-9.26, 0.45, 41.31], [-0.96, 5.19, 39.79], [-9.26, 0.45, 38.27], [-0.96, 5.21, 35.25], [-0.96, 1.42, 33.73], [-0.96, 5.21, 32.2], [-4.28, 5.18, 53.47], [-4.28, 1.4, 51.95], [-4.28, 5.19, 50.43], [-2.62, 4.24, 47.41], [-2.62, 0.46, 45.89], [-2.62, 4.24, 44.37], [-2.62, 0.45, 41.31], [-4.28, 5.19, 39.79], [-2.62, 0.45, 38.27], [-4.29, 5.21, 35.24], [-4.28, 1.42, 33.72], [-4.28, 5.2, 32.21]], "largest_force_eV_per_A": 0.057}, "notes_on_the_results": {"known_limit": "Our DFT code often warns that a k-mesh, which is shifted off Γ, lacks the crystal's symmetry. For 107 bulk crystals with that warning, the HSE06 gaps were within 0.1 eV of VASP's. Its effect on the slabs is untested. BiNbO₄'s gap here, which adds spin–orbit shifts from r²SCAN in VASP to HSE06's edges at a set of k-points, is probably wider than HSE06's own. ", "warnings": ["BiNbO₄'s bare levels, and so the dipole, are those of its partly filled plane, and may be far from a real surface's. So may the line-up, where the crystals hardly bond."]}, "run_times": ["structure search with the learned potential PET-MAD and D3 (168 atoms): 349 s on 16 vCPUs (AMD EPYC).", "r²SCAN+rVV10 potentials and edges of a bulk crystal in our DFT code, 2 runs (3 to 24 atoms): 6 to 9 s each on 16 vCPUs (AMD EPYC).", "HSE06 band edges of a bulk crystal in our DFT code (24 atoms): 8 s on 60 vCPUs (AMD EPYC).", "HSE06 band edges of a bulk crystal in our DFT code (3 atoms): 17 s on 16 vCPUs (AMD EPYC).", "r²SCAN+rVV10 relaxation of a slab in our DFT code, 3 runs (72 to 168 atoms): 58 to 534 s each on 16 vCPUs (Intel Xeon).", "r²SCAN+rVV10 single point of a slab in our DFT code, 3 runs (72 to 168 atoms): 38 to 274 s each on 16 vCPUs (AMD EPYC, Intel Xeon)."]}